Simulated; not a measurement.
{"series": "Wet etching by HF₂⁻, with 3 further water molecules: MF with three M′H₃ groups, one of which leaves", "what_changes": "the elements M and M′", "about": "These values are gathered from the members' own records, and the series may have further members that aren't given here. A pair of members is compared in the methods that have both. The methods disagree on it if two put it in opposite orders, each by more than any stated margin, and it's otherwise too close to tell if one is within that margin. Signs are counted likewise. A percentage is null where the mean size is within the margin. Agreement between methods doesn't show that they're right.", "quantities": [{"quantity": "the free-energy barrier at 25 °C, in kJ/mol, as the largest rise from the separate reactants, their complex or an intermediate", "methods_and_checks": ["Each cluster is a free molecule, whose name gives the bond that breaks after a dash, or as atoms 1 and 2 of its SMILES, and one step's rate isn't a film's etch rate. The functionals' values are def2-TZVPD single points by PySCF 2.15.1, in SMD water unless another continuum is named, on B3LYP-D4's structures, which a learned potential proposed, and with B3LYP-D4's vibrations. Any CCSD(T) is Psi4 1.11's DLPNO, with MP2's correction to the basis limit and ωB97M-V's solvation. The separate reactants are the cluster alone, and the etchant with its waters, each at 1 mol/L but for water, which is pure. Every method's barrier is along the path whose top is the lowest found by ωB97M-V, though it may start from a minimum beside that path, and every method's highest free energy is on that same path, which needn't be the lowest by the other methods. These calculations missed their check against measurements. ωB97M-V's barriers are 13 kJ/mol (17%) off on average for molecules in water, and order 49 of 53 clearly different pairs rightly, but its differences are about as far off as the measured ones are large. Against films' etch rates it's 27 kJ/mol (30%) off for Si, Ge and their compounds, and 44 (54%) too low for metals' oxides. It orders only 24 of 35 clear pairs of films rightly, and wrongly makes nitride faster than silica in dilute HF, and Ge slower than Si in H₂O₂."], "members": [{"member": "Si(SiH₃)₂F–SiH₃", "note": "Associative. Its record lists a doubt.", "ωB97M-V": 82.7, "PBE0-D3(BJ)": 93.5, "r²SCAN-D4": 80.4, "LC-ωPBE-D3(BJ)": 105.9, "CCSD(T)": 103.7, "ωB97M-V in C-PCM": 80.7}, {"member": "Si(GeH₃)₂F–GeH₃", "note": "Associative. Its record lists a doubt.", "ωB97M-V": 64.8, "PBE0-D3(BJ)": 82.0, "r²SCAN-D4": 69.5, "LC-ωPBE-D3(BJ)": 96.9, "ωB97M-V in C-PCM": 61.4}, {"member": "Ge(SiH₃)₂F–SiH₃", "note": "Direct.", "ωB97M-V": 153.0, "PBE0-D3(BJ)": 160.8, "r²SCAN-D4": 145.5, "LC-ωPBE-D3(BJ)": 170.1, "ωB97M-V in C-PCM": 158.1}, {"member": "Ge(GeH₃)₂F–GeH₃", "note": "Associative.", "ωB97M-V": 133.3, "PBE0-D3(BJ)": 142.9, "r²SCAN-D4": 126.6, "LC-ωPBE-D3(BJ)": 155.7, "ωB97M-V in C-PCM": 128.1}], "agreement": {"margin": 4.0, "all methods": {"on_each_member's_sign": {"agree": 4, "disagree": 0}, "on_each_pair's_order": {"agree": 6, "disagree": 0}}, "PBE0-D3(BJ) against ωB97M-V": {"on_each_member's_sign": {"agree": 4, "disagree": 0}, "on_each_pair's_order": {"agree": 6, "disagree": 0}, "mean_difference": 11.4, "mean_absolute_difference_as_percent_of_the_mean_size": 10.5, "mean_absolute_difference_in_changes_between_members_as_percent_of_their_mean_size": 9.3}, "r²SCAN-D4 against ωB97M-V": {"on_each_member's_sign": {"agree": 4, "disagree": 0}, "on_each_pair's_order": {"agree": 6, "disagree": 0}, "mean_difference": -2.95, "mean_absolute_difference_as_percent_of_the_mean_size": 4.9, "mean_absolute_difference_in_changes_between_members_as_percent_of_their_mean_size": 13.0}, "LC-ωPBE-D3(BJ) against ωB97M-V": {"on_each_member's_sign": {"agree": 4, "disagree": 0}, "on_each_pair's_order": {"agree": 6, "disagree": 0}, "mean_difference": 23.7, "mean_absolute_difference_as_percent_of_the_mean_size": 21.9, "mean_absolute_difference_in_changes_between_members_as_percent_of_their_mean_size": 14.5}, "ωB97M-V in C-PCM against ωB97M-V": {"on_each_member's_sign": {"agree": 4, "disagree": 0}, "on_each_pair's_order": {"agree": 6, "disagree": 0}, "mean_difference": -1.38, "mean_absolute_difference_as_percent_of_the_mean_size": 3.6, "mean_absolute_difference_in_changes_between_members_as_percent_of_their_mean_size": 10.2}}}, {"quantity": "the path's highest free energy above the separate reactants at 25 °C, in kJ/mol", "methods_and_checks": ["Each cluster is a free molecule, whose name gives the bond that breaks after a dash, or as atoms 1 and 2 of its SMILES, and one step's rate isn't a film's etch rate. The functionals' values are def2-TZVPD single points by PySCF 2.15.1, in SMD water unless another continuum is named, on B3LYP-D4's structures, which a learned potential proposed, and with B3LYP-D4's vibrations. Any CCSD(T) is Psi4 1.11's DLPNO, with MP2's correction to the basis limit and ωB97M-V's solvation. The separate reactants are the cluster alone, and the etchant with its waters, each at 1 mol/L but for water, which is pure. Every method's barrier is along the path whose top is the lowest found by ωB97M-V, though it may start from a minimum beside that path, and every method's highest free energy is on that same path, which needn't be the lowest by the other methods. These calculations missed their check against measurements. ωB97M-V's barriers are 13 kJ/mol (17%) off on average for molecules in water, and order 49 of 53 clearly different pairs rightly, but its differences are about as far off as the measured ones are large. Against films' etch rates it's 27 kJ/mol (30%) off for Si, Ge and their compounds, and 44 (54%) too low for metals' oxides. It orders only 24 of 35 clear pairs of films rightly, and wrongly makes nitride faster than silica in dilute HF, and Ge slower than Si in H₂O₂."], "members": [{"member": "Si(SiH₃)₂F–SiH₃", "ωB97M-V": 82.7, "PBE0-D3(BJ)": 93.5, "r²SCAN-D4": 80.4, "LC-ωPBE-D3(BJ)": 105.9, "CCSD(T)": 103.7, "ωB97M-V in C-PCM": 80.7}, {"member": "Si(GeH₃)₂F–GeH₃", "ωB97M-V": 64.8, "PBE0-D3(BJ)": 82.0, "r²SCAN-D4": 69.5, "LC-ωPBE-D3(BJ)": 96.9, "ωB97M-V in C-PCM": 61.4}, {"member": "Ge(SiH₃)₂F–SiH₃", "ωB97M-V": 153.0, "PBE0-D3(BJ)": 160.8, "r²SCAN-D4": 145.5, "LC-ωPBE-D3(BJ)": 170.1, "ωB97M-V in C-PCM": 158.1}, {"member": "Ge(GeH₃)₂F–GeH₃", "ωB97M-V": 133.3, "PBE0-D3(BJ)": 142.9, "r²SCAN-D4": 126.6, "LC-ωPBE-D3(BJ)": 155.7, "ωB97M-V in C-PCM": 128.1}], "agreement": {"margin": 4.0, "all methods": {"on_each_member's_sign": {"agree": 4, "disagree": 0}, "on_each_pair's_order": {"agree": 6, "disagree": 0}}, "PBE0-D3(BJ) against ωB97M-V": {"on_each_member's_sign": {"agree": 4, "disagree": 0}, "on_each_pair's_order": {"agree": 6, "disagree": 0}, "mean_difference": 11.4, "mean_absolute_difference_as_percent_of_the_mean_size": 10.5, "mean_absolute_difference_in_changes_between_members_as_percent_of_their_mean_size": 9.3}, "r²SCAN-D4 against ωB97M-V": {"on_each_member's_sign": {"agree": 4, "disagree": 0}, "on_each_pair's_order": {"agree": 6, "disagree": 0}, "mean_difference": -2.95, "mean_absolute_difference_as_percent_of_the_mean_size": 4.9, "mean_absolute_difference_in_changes_between_members_as_percent_of_their_mean_size": 13.0}, "LC-ωPBE-D3(BJ) against ωB97M-V": {"on_each_member's_sign": {"agree": 4, "disagree": 0}, "on_each_pair's_order": {"agree": 6, "disagree": 0}, "mean_difference": 23.7, "mean_absolute_difference_as_percent_of_the_mean_size": 21.9, "mean_absolute_difference_in_changes_between_members_as_percent_of_their_mean_size": 14.5}, "ωB97M-V in C-PCM against ωB97M-V": {"on_each_member's_sign": {"agree": 4, "disagree": 0}, "on_each_pair's_order": {"agree": 6, "disagree": 0}, "mean_difference": -1.38, "mean_absolute_difference_as_percent_of_the_mean_size": 3.6, "mean_absolute_difference_in_changes_between_members_as_percent_of_their_mean_size": 10.2}}}]}